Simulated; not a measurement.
{"formula": "K2Li2SiO4", "space_group": "P-1", "property": "Bader charges", "method": {"name": "r²SCAN, with Bader's analysis of the density", "program": "our DFT code", "known_error": "In our tests on over 100 crystals, our DFT code's and VASP's mean charges of an element differed by 0.01 e in the median, and by about 0.3 e at most, in perchlorates, where our DFT code's match a calculation with all the electrons."}, "notes": ["Sites are numbered by element in the order of the structure's list, and are given only where an element's atoms differ by 0.05 e or more.", "A Bader charge is not an oxidation state: in a salt it's usually smaller, and in an alloy it also counts how the atoms share the space.", "Our own script averages the atoms' charges, and gives any maximum of the density on a bond between two like atoms of a non-metal or metalloid to those atoms.", "The remaining notes are on the crystal's structure and ground state.", "The gap in r²SCAN is typically 20 to 30% too narrow, by our tests."], "values": {"mean_charges_e": {"K": 0.84, "Li": 0.88, "Si": 3.28, "O": -1.68}, "charges_of_unlike_sites_e": {"O1": -1.7, "O2": -1.65, "O3": -1.7, "O4": -1.68}, "mean_basin_volumes_Å3": {"K": 18.9, "Li": 2.9, "Si": 2.9, "O": 17.9}}, "structure": {"cell": {"a": 5.371, "b": 5.559, "c": 8.338, "alpha": 83.03, "beta": 73.35, "gamma": 83.74}, "sites": [["K", "2i", 0.023, 0.1508, 0.2596], ["K", "2i", 0.2884, 0.7267, 0.0243], ["Li", "2i", 0.1962, 0.5955, 0.419], ["Li", "2i", 0.4254, 0.1873, 0.4378], ["Si", "2i", 0.351, 0.3104, 0.7312], ["O", "2i", 0.1337, 0.3587, 0.622], ["O", "2i", 0.2267, 0.1999, 0.9222], ["O", "2i", 0.4092, 0.8709, 0.3784], ["O", "2i", 0.4904, 0.5602, 0.729]], "relaxed_in": "r²SCAN", "starting_structure": "a guess, made by putting other elements into another crystal's structure, and relaxing or resizing it with learned potentials"}, "ground_state": {"method": "r²SCAN", "program": "our DFT code", "energy_above_hull_meV_per_atom": 0, "magnetic_order": "none"}, "run_times": {"this_property": ["Our DFT code, r²SCAN single point with Bader charges (18 atoms, 196 k-points): 25 s on 16 vCPUs (Intel Xeon)."]}}